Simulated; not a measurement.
{"title": "Ordered monolayers of R–NH₂ (R = octadecyl) on bare MgO(100)", "method": "Plane-wave PAW DFT in VASP 6.6.1, at 0 K with no vibrations. rev-vdW-DF2 relaxed the structures, and r²SCAN+rVV10, optB88-vdW and BEEF-vdW are single points on those. The three vdW-DFs use VASP's recommended PAW datasets at 500 eV, and r²SCAN+rVV10 harder ones at 600 eV. The single points have real-space projectors, a dipole correction and on a metal a finer mesh of k-points than the relaxations. Smearing is Gaussian, of 0.15 eV on a metal and otherwise 0.03, and energies are extrapolated to none. At each density, rigid molecules with extended chains were packed from random starts, the learned potential PET-MAD-S with D3 relaxed and varied the best of those, and DFT relaxed the lowest few. The free molecule is the lowest of up to four conformers, with its chain extended. A second search on the potential began from the lowest arrangements of the heads and their protons that it had found with ethyl tails.", "known_errors": "This kind of calculation missed our marks against measured monolayers, each of which was compared at its measured density, or else at the one with the lowest energy per molecule. For 33 layers the change of work function was off by 0.5 to 0.6 eV (69 to 87%, by the functional), mostly too negative, which is about as poor as guessing one value. Only 8 of those were measured from a clean face, and there rev-vdW-DF2 was off by 0.4 eV (56%). The tilts of 22 were off by 23° (109%), mostly too large. The thicknesses of 13 were off by 18%, and the densities of 18 by 19%, both mostly too small. The energies are unchecked. A second, harder search of 55 random layers found a packing over 0.1 eV lower for 3 of them, by up to 0.3 eV (16%). It moved their changes of work function, which depend strongly on the packing, by about 0.14 eV (12%) on average, and by up to 1.6 eV. Finer k-points moved 16 layers' energies by at most 0.02 eV (0.3% on average). The layer is a perfect crystal with at most three molecules in its cell, on a flat face. So small a cell can space the heads unevenly, which overstates a layer's crowding. A real layer has disordered chains, domains and pinholes, and may rebuild the face, as thiolates do on Cu, Ag and Au by binding adatoms. The search started from the stated form of the head, with acidic protons free to move, so another form may be lower. No barrier to forming the layer, or to its falling apart, was calculated. The energies leave out the entropy that a gas loses on binding, and any solvent, so they don't by themselves say which density forms. ", "face": {"name": "bare MgO(100)", "made": "The slab was cut from the bulk crystal, with 3 planes, of which the lowest is held. Its back is bare and relaxed. It keeps the lattice constants of r²SCAN+rVV10, and was relaxed again in each layer's own cell."}, "molecule": {"formula": "C₁₈H₃₉N", "smiles": "NCCCCCCCCCCCCCCCCCC", "R": "octadecyl"}, "equation": "R–NH₂ → RNH₂*", "notation": "* marks what is on the face, and a negative energy is downhill from the clean face and the gas. A tilt is from the face's normal, and the thickness runs from the clean face's highest atom to each molecule's highest, both other than H, and is averaged over the cell's molecules. The change of work function is that of the vacuum level over the face, against that under the slab. It leaves out band bending.", "layers": [{"molecules_per_nm²": 4.55, "area_per_molecule_Å²": 22.0, "molecules_in_the_cell": 2, "k_points": "3×3", "energy_of_the_equation_per_molecule_eV": {"rev-vdW-DF2": -2.11, "r²SCAN+rVV10": -2.23, "optB88-vdW": -2.81, "BEEF-vdW": -1.58}, "energy_per_area_in_rev-vdW-DF2_eV_per_nm²": -9.6, "change_of_work_function_eV": {"rev-vdW-DF2": -1.51, "r²SCAN+rVV10": -1.52, "optB88-vdW": -1.53, "BEEF-vdW": -1.5}, "tilt_of_each_tail_degrees": [39, 39], "thickness_Å": 20.1, "gauche_bonds_within_the_cell's_tails": 0, "each_molecule's_bonds_to_the_face_Å": ["N–Mg 2.31", "N–Mg 2.34"], "packings_relaxed_with_the_potential": 240, "DFT's_other_packings_above_it_eV_per_molecule": [0.05, 0.07]}, {"molecules_per_nm²": 3.79, "area_per_molecule_Å²": 26.4, "molecules_in_the_cell": 1, "k_points": "3×4", "energy_of_the_equation_per_molecule_eV": {"rev-vdW-DF2": -2.08, "r²SCAN+rVV10": -2.21, "optB88-vdW": -2.77, "BEEF-vdW": -1.51}, "energy_per_area_in_rev-vdW-DF2_eV_per_nm²": -7.9, "change_of_work_function_eV": {"rev-vdW-DF2": -1.29, "r²SCAN+rVV10": -1.3, "optB88-vdW": -1.31, "BEEF-vdW": -1.29}, "tilt_of_each_tail_degrees": [50], "thickness_Å": 16.8, "gauche_bonds_within_the_cell's_tails": 0, "each_molecule's_bonds_to_the_face_Å": ["N–Mg 2.28"], "packings_relaxed_with_the_potential": 237, "DFT's_other_packings_above_it_eV_per_molecule": [0.03, 0.2]}, {"molecules_per_nm²": 3.25, "area_per_molecule_Å²": 30.8, "molecules_in_the_cell": 2, "k_points": "2×3", "energy_of_the_equation_per_molecule_eV": {"rev-vdW-DF2": -2.08, "r²SCAN+rVV10": -2.18, "optB88-vdW": -2.76, "BEEF-vdW": -1.62}, "energy_per_area_in_rev-vdW-DF2_eV_per_nm²": -6.8, "change_of_work_function_eV": {"rev-vdW-DF2": -1.26, "r²SCAN+rVV10": -1.27, "optB88-vdW": -1.28, "BEEF-vdW": -1.26}, "tilt_of_each_tail_degrees": [55, 56], "thickness_Å": 15.1, "gauche_bonds_within_the_cell's_tails": 0, "each_molecule's_bonds_to_the_face_Å": ["N–Mg 2.24", "N–Mg 2.27"], "packings_relaxed_with_the_potential": 239, "DFT's_other_packings_above_it_eV_per_molecule": [0.05, 0.16]}], "between_the_densities": {"molecules_per_nm²_with_the_lowest_energy_per_molecule": {"rev-vdW-DF2": 4.55, "r²SCAN+rVV10": 4.55, "optB88-vdW": 4.55, "BEEF-vdW": 3.25}, "one_density_is_within_0.05_eV_of_the_lowest_in_every_method": true, "energy_of_each_added_molecule_eV": {"from 3.25 to 3.79 per nm²": {"rev-vdW-DF2": -2.1, "r²SCAN+rVV10": -2.4, "optB88-vdW": -2.8, "BEEF-vdW": -0.8}, "from 3.79 to 4.55 per nm²": {"rev-vdW-DF2": -2.3, "r²SCAN+rVV10": -2.3, "optB88-vdW": -3.0, "BEEF-vdW": -1.9}}, "note": "An added molecule's energy is a small difference between two layers, which magnifies their errors several times."}, "structure_of_one_layer": {"molecules_per_nm²": 4.55, "cell_Å": [[-5.933, 2.966, 0.0], [-2.966, -5.933, 0.0], [0.0, 0.0, 48.0]], "atoms_Å": ["Mg -5.95 -0.01 1.04 held", "O -4.47 -1.49 1.00 held", "Mg -4.45 -1.49 3.15", "O -5.95 -0.01 3.14", "Mg -5.95 0.00 5.19", "O -4.50 -1.49 5.30", "Mg -0.02 -0.01 1.04 held", "O -4.47 1.48 1.00 held", "Mg -4.46 1.47 3.14", "O -0.02 -0.01 3.13", "Mg -0.02 -0.02 5.20", "O -4.48 1.49 5.27", "Mg -2.98 -0.01 1.04 held", "O -1.50 -1.49 1.00 held", "Mg -1.52 -1.49 3.15", "O -2.99 -0.01 3.16", "Mg -2.97 0.02 5.37", "O -1.48 -1.49 5.30", "Mg -5.95 -2.97 1.04 held", "O -4.47 -4.46 1.00 held", "Mg -4.47 -4.46 3.15", "O -5.95 -2.97 3.14", "Mg -5.95 -2.99 5.22", "O -4.46 -4.46 5.27", "Mg -2.98 -2.97 1.04 held", "O -7.43 -1.49 1.00 held", "Mg -7.44 -1.49 3.14", "O -2.98 -2.97 3.16", "Mg -3.00 -2.96 5.34", "O -7.41 -1.52 5.30", "N -2.60 -3.34 7.58", "C -3.48 -4.11 8.46", "C -2.77 -4.79 9.62", "C -3.68 -5.70 10.45", "C -2.97 -6.32 11.65", "C -3.86 -7.27 12.46", "C -3.14 -7.91 13.64", "C -4.03 -8.87 14.44", "C -3.32 -9.51 15.63", "C -4.21 -10.47 16.41", "C -3.51 -11.12 17.61", "C -4.40 -12.08 18.39", "C -3.70 -12.71 19.59", "C -4.59 -13.68 20.37", "C -3.90 -14.31 21.58", "C -4.79 -15.29 22.35", "C -4.13 -15.90 23.58", "C -5.03 -16.90 24.31", "C -4.38 -17.51 25.55", "H -2.05 -2.65 8.11", "H -1.92 -3.97 7.11", "H -4.00 -4.84 7.82", "H -4.28 -3.44 8.84", "H -1.93 -5.39 9.22", "H -2.32 -4.03 10.28", "H -4.06 -6.51 9.80", "H -4.56 -5.13 10.79", "H -2.59 -5.51 12.31", "H -2.07 -6.87 11.31", "H -4.25 -8.06 11.80", "H -4.75 -6.71 12.82", "H -2.76 -7.12 14.32", "H -2.25 -8.45 13.28", "H -4.41 -9.66 13.76", "H -4.92 -8.32 14.80", "H -2.42 -10.06 15.27", "H -2.94 -8.72 16.30", "H -5.11 -9.93 16.77", "H -4.59 -11.26 15.74", "H -2.61 -11.65 17.26", "H -3.14 -10.32 18.29", "H -5.31 -11.54 18.73", "H -4.76 -12.88 17.71", "H -3.35 -11.91 20.27", "H -2.79 -13.24 19.25", "H -4.95 -14.48 19.69", "H -5.50 -13.15 20.71", "H -3.55 -13.51 22.26", "H -2.98 -14.84 21.25", "H -5.72 -14.77 22.65", "H -5.12 -16.10 21.66", "H -3.83 -15.10 24.27", "H -3.19 -16.41 23.27", "H -5.97 -16.39 24.59", "H -5.32 -17.70 23.61", "H -4.13 -16.73 26.29", "H -3.45 -18.03 25.30", "H -5.05 -18.23 26.04", "N -3.34 -0.27 7.66", "C -4.30 0.48 8.49", "C -5.14 -0.39 9.43", "C -4.37 -1.04 10.58", "C -5.24 -1.99 11.42", "C -4.51 -2.64 12.60", "C -5.40 -3.58 13.40", "C -4.70 -4.23 14.60", "C -5.60 -5.18 15.39", "C -4.90 -5.83 16.59", "C -5.79 -6.79 17.37", "C -5.10 -7.44 18.57", "C -5.99 -8.41 19.34", "C -5.30 -9.05 20.55", "C -6.19 -10.02 21.32", "C -5.49 -10.64 22.54", "C -6.36 -11.62 23.32", "C -5.64 -12.23 24.52", "C -6.52 -13.20 25.31", "H -2.54 -0.58 8.23", "H -3.80 -1.12 7.29", "H -4.96 1.03 7.79", "H -3.74 1.25 9.06", "H -5.96 0.23 9.86", "H -5.64 -1.17 8.82", "H -3.94 -0.25 11.23", "H -3.50 -1.61 10.18", "H -5.65 -2.78 10.76", "H -6.12 -1.43 11.79", "H -4.12 -1.85 13.26", "H -3.62 -3.19 12.23", "H -5.79 -4.38 12.73", "H -6.30 -3.03 13.75", "H -4.32 -3.43 15.28", "H -3.80 -4.77 14.25", "H -6.49 -4.63 15.75", "H -5.98 -5.97 14.72", "H -4.00 -6.37 16.24", "H -4.52 -5.04 17.27", "H -6.69 -6.25 17.72", "H -6.17 -7.58 16.69", "H -4.19 -7.97 18.22", "H -4.74 -6.65 19.26", "H -6.35 -9.21 18.66", "H -6.90 -7.88 19.68", "H -4.95 -8.25 21.23", "H -4.39 -9.57 20.21", "H -6.53 -10.83 20.64", "H -7.11 -9.50 21.65", "H -4.57 -11.15 22.20", "H -5.15 -9.83 23.21", "H -6.71 -12.42 22.65", "H -7.28 -11.10 23.67", "H -4.73 -12.76 24.17", "H -5.29 -11.43 25.19", "H -6.87 -14.03 24.67", "H -7.41 -12.70 25.72", "H -5.98 -13.65 26.16"]}, "run_times": ["rev-vdW-DF2 relaxation of a molecule in VASP, with the learned potential PET-MAD-S choosing the steps, 2 runs (58 atoms): 467 to 495 s each on 32 vCPUs (AMD EPYC).", "single points of a molecule in VASP, in rev-vdW-DF2, optB88-vdW, BEEF-vdW (58 atoms): 461 s on 32 vCPUs (AMD EPYC).", "single points of a molecule in VASP, in r²SCAN+rVV10 (58 atoms): 605 s on 32 vCPUs (AMD EPYC).", "search over packings with the learned potential PET-MAD-S and D3, 12 runs (50 to 158 atoms): 201 to 1,078 s each on 32 vCPUs (AMD EPYC, Intel Xeon).", "rev-vdW-DF2 relaxation in VASP, with the learned potential PET-MAD-S choosing the steps, 9 runs (76 to 158 atoms): 291 to 1,200 s each on 32 vCPUs (AMD EPYC, Intel Xeon).", "rev-vdW-DF2 relaxation in VASP, with the learned potential PET-MAD-S choosing the steps, 7 runs (18 to 42 atoms): 245 to 608 s each on 16 vCPUs (AMD EPYC, Intel Xeon).", "single points in VASP, in rev-vdW-DF2, optB88-vdW, BEEF-vdW, 3 runs (76 to 158 atoms): 283 to 759 s each on 32 vCPUs (AMD EPYC, Intel Xeon).", "single points in VASP, in r²SCAN+rVV10, 6 runs (18 to 158 atoms): 198 to 1,649 s each on 32 vCPUs (AMD EPYC, Intel Xeon).", "single points in VASP, in rev-vdW-DF2, with spin, 3 runs (76 to 158 atoms): 483 to 1,365 s each on 32 vCPUs (AMD EPYC, Intel Xeon).", "single points in VASP, in rev-vdW-DF2, optB88-vdW, BEEF-vdW, 3 runs (18 to 42 atoms): 414 to 561 s each on 16 vCPUs (AMD EPYC).", "search over packings with the learned potential PET-MAD-S and D3, 6 runs (28 to 76 atoms): 98 to 515 s each on 16 vCPUs (AMD EPYC, Intel Xeon)."]}